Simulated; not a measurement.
{"material": "P4/mmm FePt(100) on I4/mmm Bi₂O₂Se(101)", "family": "metals on semiconductors and insulators", "design": {"substrate": "Bi2O2Se", "film": "FePt", "fit": 1}, "method": "One abrupt interface between two stoichiometric slabs in vacuum, at 0 K, with the film strained to the substrate. Indices are on the axes of each space group's standard setting. Each crystal was relaxed beforehand in r²SCAN+rVV10 in VASP. The learned potential PET-MAD ranked its faces and endings, and with D3 chose the arrangement, and but for magnetic metals and some other magnets set the film's thinning and inner displacements and each slab's far face, which DFT holds as they are. r²SCAN+rVV10 in our DFT code (PAW, 480 eV, dipole correction) relaxed up to 6 Å on each side of the interface, and the same atoms of each slab alone, for up to three pairs of endings. The values are those of the pair with the highest work of separation less the cost of its two cuts, which is the potential's less what the bare slabs gain in DFT. Band edges are those of the unstrained bulk crystals in HSE06, plus any spin–orbit shift, lined up by the atoms' potentials in each slab's middle, and followed to the interface along any field there. The spin–orbit shifts of Bi₂O₂Se are HSE06's own, on that build. They're how far the whole zone's edges move, against the mean potential, when the coupling is turned on.", "check_against_measurements": {"summary": "The barriers were compared with published measurements on 249 pairs, whatever face was measured and with a pair's two barriers related by its measured gap, and were 0.45 eV off for electrons and 0.53 for holes (root mean square), with the largest misses on wide gaps. Their differences between two substrates under one metal beat predicting none, though for electrons only narrowly without the gaps of over 5 eV, but those between two metals on one substrate didn't: they were 0.44 eV off against 0.38, though 70% of those measured at 0.2 eV or more had the right sign. The works were compared with those of 62 pairs, mostly from liquid drops on ceramics or glass and then raised by 28% (the median by which the solid metals' calculated surface energies exceed their liquids' measured surface tensions), and were 0.76 J/m² too high on average, most of all on nitrides, SiC and diamond, and their differences were worse than predicting none (1.04 against 0.54 J/m²). The dipole is unchecked. Where two metals' barriers were calculated to differ by 0.65 eV or more, the measured difference was typically a third of that, so a ranking of metals is the calculation's, and may not hold in real contacts. The 25 electron barriers that were calculated at 0.6 eV or less, with 1.5 eV or more for holes, were 0.5 eV too low on average. About a fifth of the library was added after this comparison: most of its magnets, ordered alloys and semimetals, every crystal of over 24 atoms, and those with Pr, Nd or a noble gas. Eleven electron barriers with those metals, seven of them Cr's, were then 0.77 eV off, or 0.43 without Cr on BN, which was 2.2 eV too low. Three more were stopped unfinished.", "properties": {"electron barrier": {"bar": "missed, with an error in a change of substrate of 0.63 eV, against a bar of 0.40 and 1.31 for predicting no change", "least_change_taken_as_resolved": "0.65 eV"}, "hole barrier": {"bar": "missed, with an error in a change of substrate of 0.80 eV, against a bar of 0.40 and 1.71 for predicting no change", "least_change_taken_as_resolved": "0.8 eV"}}, "failed": {"a barrier's change between two metals on one substrate": "an error of 0.44 eV, against a bar of 0.40 and 0.38 for predicting no change", "work of separation": "an error in a change of 1.04 J/m², against a bar of 0.45 and 0.54 for predicting no change"}}, "known_limit": "Against measurements of liquid metals on crystals with a gap, this method's works of separation did worse than predicting no change. They are those of ideal, clean faces, and can be many times the measured ones, above all on diamond, SiC and nitrides. Our DFT code often warns that a k-mesh, which is shifted off Γ, lacks the crystal's symmetry. For 107 bulk crystals with that warning, the HSE06 gaps were within 0.1 eV of VASP's. Its effect on the slabs is untested.", "warnings": ["Nothing tests how far the two crystals would react in time, or whether this interface could be grown. Other faces, endings or oxygen contents can give very different values."], "caution": "Some of these results are doubtful; see the notes after them.", "substrate": {"formula": "Bi2O2Se", "space_group": "I4/mmm", "lattice_lengths_A": [3.884, 3.884, 12.224], "face": "(101)", "cells_in_the_ending": 1, "outer_planes_before_relaxing": "Bi, O at 0.4 Å, Se at 1.3 Å, O at 2.2 Å", "on_the_relaxed_bare_face": "each element's outermost atom lies at a depth of 0.0 Å for Bi, 0.2 Å for O and 1.1 Å for Se", "hse06_gap_eV": 0.86, "r2scan_rvv10_gap_without_spin_orbit_coupling_eV": 0.85, "spin_orbit_coupling_included": true, "bare_ionisation_energy_eV": 4.83, "bare_electron_affinity_eV": 3.98}, "film": {"formula": "FePt", "space_group": "P4/mmm", "lattice_lengths_A": [2.727, 2.727, 3.709], "face": "(100)", "cells_in_the_ending": 1, "outer_planes_before_relaxing": "Fe, Pt at 1.4 Å, Fe at 2.7 Å", "on_the_relaxed_bare_face": "each element's outermost atom lies at a depth of 0.0 Å for Fe and 1.1 Å for Pt", "note": "The lattice lengths are the unstrained crystal's, and the bare levels the strained film's.", "bare_work_function_eV": 3.93}, "fit": "5 cells of FePt(100) on 2 of Bi₂O₂Se(101), with [021] along [1-1-1], in 49.8 Å² and 110 atoms; the film is strained by +2.4% and −3.8% in the plane and +0.8% along its normal", "values": {"electron_barrier_eV": null, "hole_barrier_eV": null, "work_of_separation_J_per_m2": 1.27, "shortest_distance_across_A": 1.94, "interface_dipole_eV": null}, "standard_errors": {"electron_barrier_eV": null, "hole_barrier_eV": null, "interface_dipole_eV": null}, "definitions": {"electron_barrier_eV": "The substrate's conduction edge less the Fermi level.", "hole_barrier_eV": "The Fermi level less the substrate's valence edge.", "work_of_separation_J_per_m2": "The energy to part the interface into two relaxed slabs, with the film still strained.", "shortest_distance_across_A": "The shortest distance between an atom of the substrate and one of the film.", "interface_dipole_eV": "How far joining raises the film's levels against the substrate's, from where a common vacuum level puts them.", "standard_errors": "Rough allowances for tied endings, a field in a slab, charge in r²SCAN's bands or a semimetal's gap on the k-mesh. They aren't statistical, and leave out the method's own error."}, "search": ["the learned potential PET-MAD, with D3's dispersion, relaxed 32 placings of 2 pairs of endings, and has a work of separation of 3.15 J/m² for this one", "Bi₂O₂Se ends, before relaxing and in one cell of its face, in Bi, O at 0.4 Å, Se at 1.3 Å, O at 2.2 Å", "FePt ends, before relaxing and in one cell of its face, in Fe, Pt at 1.4 Å, Fe at 2.7 Å", "FePt's (100) is (110) on the fcc-like axes that are often used for it", "the potential has no spin, and was given Cr in place of Fe", "in the search, ferromagnetic FePt kept its bulk's structure throughout"], "other_endings": [], "bonding": "shortest distance across 1.94 Å (Fe–O, the film's atom first); contacts within 1.17 times their covalent radii and 0.7 Å of both atoms' shortest: Fe–O 8.0 per nm² at 1.94–2.03 Å, Fe–Se 4.0 per nm² at 2.45–2.61 Å, Pt–Bi 4.0 per nm² at 2.90–3.26 Å, Fe–Bi 4.0 per nm² at 3.01–3.02 Å", "structure": {"cell_A": [[1.942, 6.413, 0.0], [-7.769, 0.0, 0.0], [0.0, 0.0, 50.4]], "symbols": "Bi O Se O Bi Bi O Se O Bi Bi O Se O Bi Bi O Se O Bi Bi O Se O Bi Bi O Se O Bi Bi O Se O Bi Bi O Se O Bi Bi O Se O Bi Bi O Se O Bi Bi O Se O Bi Bi O Se O Bi Pt Fe Pt Fe Pt Fe Pt Fe Pt Fe Pt Fe Pt Fe Pt Fe Pt Fe Pt Fe Pt Fe Pt Fe Pt Fe Pt Fe Pt Fe Pt Fe Pt Fe Pt Fe Pt Fe Pt Fe Pt Fe Pt Fe Pt Fe Pt Fe Pt Fe", "substrate_atoms": 60, "positions_from_the_learned_potential_A": [[-3.9, 1.36, 7.47], [-1.94, 2.59, 7.65], [-3.88, 5.84, 8.57], [-3.89, 2.23, 9.45], [-1.94, 3.43, 9.66], [-3.89, 0.46, 11.04], [-1.94, 1.75, 11.33], [-3.88, 4.71, 12.25], [-3.88, 1.2, 13.17], [-1.94, 2.41, 13.56], [-1.94, 5.83, 14.64], [-1.94, 0.62, 15.03], [-3.88, 3.53, 15.95], [-3.88, 0.03, 16.88], [-1.94, 1.23, 17.26], [-1.94, 4.65, 18.35], [-3.88, 5.85, 18.73], [-3.88, 2.35, 19.65], [-1.94, 5.27, 20.58], [-1.94, 0.05, 20.96], [-1.94, 3.48, 22.05], [-3.88, 4.68, 22.43], [-3.85, 1.22, 23.51], [-1.95, 4.05, 24.25], [-3.96, 5.2, 24.71], [-2.1, 2.38, 25.69], [-3.69, 3.68, 26.27], [-5.17, 1.49, 28.65], [-1.85, 2.67, 29.4], [-4.19, 4.65, 28.61], [-0.02, 1.36, 7.47], [-5.83, 2.59, 7.65], [0.01, 5.84, 8.57], [-0.0, 2.23, 9.45], [-5.83, 3.43, 9.66], [-0.0, 0.46, 11.04], [-5.83, 1.75, 11.33], [-0.0, 4.71, 12.25], [-0.0, 1.2, 13.17], [-5.83, 2.41, 13.56], [-5.83, 5.83, 14.64], [-5.83, 0.62, 15.03], [0.0, 3.53, 15.95], [-0.0, 0.03, 16.88], [-5.83, 1.23, 17.26], [-5.83, 4.65, 18.35], [0.0, 5.85, 18.73], [-0.0, 2.35, 19.65], [-5.83, 5.27, 20.58], [-5.83, 0.05, 20.96], [-5.83, 3.48, 22.05], [0.0, 4.68, 22.43], [0.04, 1.26, 23.42], [-5.85, 4.08, 24.29], [0.04, 5.22, 24.71], [-6.25, 2.14, 25.74], [-0.13, 3.48, 26.12], [-0.04, 0.02, 26.85], [-6.31, 4.04, 29.31], [-0.87, 5.92, 28.87], [-3.69, 2.06, 42.93], [-2.33, 3.98, 41.56], [-3.69, 2.06, 40.18], [-2.33, 3.98, 38.81], [-3.69, 2.06, 37.43], [-2.33, 3.98, 36.06], [-3.69, 2.06, 34.69], [-2.33, 3.98, 33.31], [-3.69, 2.06, 31.94], [-2.33, 3.98, 30.56], [-7.19, 0.78, 42.93], [-5.83, 2.7, 41.56], [-7.19, 0.78, 40.18], [-5.83, 2.7, 38.81], [-7.19, 0.78, 37.43], [-5.83, 2.7, 36.06], [-7.19, 0.78, 34.69], [-5.83, 2.7, 33.31], [-7.19, 0.78, 31.94], [-5.83, 2.7, 30.56], [-0.97, 5.91, 42.93], [-1.55, 1.42, 41.56], [-0.97, 5.91, 40.18], [-1.55, 1.42, 38.81], [-0.97, 5.91, 37.43], [-1.55, 1.42, 36.06], [-0.97, 5.91, 34.69], [-1.55, 1.42, 33.31], [-0.97, 5.91, 31.94], [-1.55, 1.42, 30.56], [-4.47, 4.62, 42.93], [-5.05, 0.13, 41.56], [-4.47, 4.62, 40.18], [-5.05, 0.13, 38.81], [-4.47, 4.62, 37.43], [-5.05, 0.13, 36.06], [-4.47, 4.62, 34.69], [-5.05, 0.13, 33.31], [-4.47, 4.62, 31.94], [-5.05, 0.13, 30.56], [-0.19, 3.34, 42.93], [1.17, 5.27, 41.56], [-0.19, 3.34, 40.18], [1.17, 5.27, 38.81], [-0.19, 3.34, 37.43], [1.17, 5.27, 36.06], [-0.19, 3.34, 34.69], [1.17, 5.27, 33.31], [-0.19, 3.34, 31.94], [1.17, 5.27, 30.56]], "relaxed_positions_A": [[-3.9, 1.36, 7.47], [-1.94, 2.59, 7.65], [-3.88, 5.84, 8.57], [-3.89, 2.23, 9.45], [-1.94, 3.43, 9.66], [-3.89, 0.46, 11.04], [-1.94, 1.75, 11.33], [-3.88, 4.71, 12.25], [-3.88, 1.2, 13.17], [-1.94, 2.41, 13.56], [-1.94, 5.83, 14.64], [-1.94, 0.62, 15.03], [-3.88, 3.53, 15.95], [-3.88, 0.03, 16.88], [-1.94, 1.23, 17.26], [-1.94, 4.65, 18.35], [-3.88, 5.85, 18.73], [-3.88, 2.35, 19.65], [-1.94, 5.27, 20.58], [-1.94, 0.05, 20.96], [-1.94, 3.48, 22.05], [-3.88, 4.68, 22.43], [-3.9, 1.19, 23.45], [-1.97, 4.11, 24.23], [-3.84, 5.26, 24.59], [-2.0, 2.53, 26.55], [-3.56, 4.04, 26.48], [-4.72, 1.39, 28.29], [-1.7, 2.73, 28.7], [-4.3, 5.02, 28.39], [-0.02, 1.36, 7.47], [-5.83, 2.59, 7.65], [0.01, 5.84, 8.57], [-0.0, 2.23, 9.45], [-5.83, 3.43, 9.66], [-0.0, 0.46, 11.04], [-5.83, 1.75, 11.33], [0.0, 4.71, 12.25], [0.0, 1.2, 13.17], [-5.83, 2.41, 13.56], [-5.83, 5.83, 14.64], [-5.83, 0.62, 15.03], [0.0, 3.53, 15.95], [0.0, 0.03, 16.88], [-5.83, 1.23, 17.26], [-5.83, 4.65, 18.35], [0.0, 5.85, 18.73], [0.0, 2.35, 19.65], [-5.83, 5.27, 20.58], [-5.83, 0.05, 20.96], [-5.83, 3.48, 22.05], [0.0, 4.68, 22.43], [0.06, 1.27, 23.34], [-5.84, 4.12, 24.26], [-0.05, 5.27, 24.62], [-6.23, 2.24, 25.63], [-0.1, 3.57, 26.16], [-0.08, 0.17, 26.75], [-6.2, 4.12, 29.0], [-0.71, 5.78, 28.73], [-3.53, 2.08, 42.62], [-2.17, 4.0, 41.25], [-3.53, 2.08, 39.87], [-2.17, 4.0, 38.5], [-3.53, 2.08, 37.13], [-2.17, 4.0, 35.75], [-3.55, 2.07, 34.42], [-2.16, 4.0, 33.1], [-3.48, 2.1, 31.67], [-2.15, 3.83, 30.24], [-7.03, 0.79, 42.62], [-5.67, 2.72, 41.25], [-7.03, 0.79, 39.87], [-5.67, 2.72, 38.5], [-7.03, 0.79, 37.13], [-5.67, 2.72, 35.75], [-7.02, 0.8, 34.4], [-5.66, 2.72, 32.99], [-7.11, 0.77, 31.63], [-5.69, 2.69, 30.34], [-0.81, 5.92, 42.62], [-1.4, 1.43, 41.25], [-0.81, 5.92, 39.87], [-1.4, 1.43, 38.5], [-0.81, 5.92, 37.13], [-1.4, 1.43, 35.75], [-0.82, 5.92, 34.39], [-1.41, 1.42, 33.08], [-0.84, 5.91, 31.63], [-1.36, 1.54, 30.21], [-4.31, 4.64, 42.62], [-4.89, 0.15, 41.25], [-4.31, 4.64, 39.87], [-4.89, 0.15, 38.5], [-4.31, 4.64, 37.13], [-4.89, 0.15, 35.75], [-4.31, 4.64, 34.4], [-4.91, 0.19, 33.05], [-4.19, 4.67, 31.62], [-4.93, 0.31, 30.49], [-0.04, 3.36, 42.62], [1.32, 5.28, 41.25], [-0.04, 3.36, 39.87], [1.32, 5.28, 38.5], [-0.04, 3.36, 37.13], [1.32, 5.28, 35.75], [-0.02, 3.36, 34.43], [1.34, 5.26, 33.08], [-0.08, 3.33, 31.69], [1.35, 5.2, 30.59]], "largest_force_eV_per_A": 0.026}, "notes_on_the_results": {"warnings": ["The Fermi level has reached r²SCAN's own conduction band, whose carriers hold it back, so the barriers are less sure. The edges are read just behind the relaxed atoms.", "The joined cell has rearranged, moving an atom of Se in Bi₂O₂Se by 2.0 Å, and another search could end elsewhere.", "The crystals have begun to react or mix, and the values include that. These atoms have lost at least half of their shortest bonds to their own crystal, and are bonded to the other: 1 O of Bi₂O₂Se (from Bi to Fe) and 1 Bi of Bi₂O₂Se (from O to Fe).", "The comparison with measurements had no search of the whole zone, and took every spin–orbit shift from r²SCAN, so it doesn't test how the edges of Bi₂O₂Se are found here."], "why_null": "Values of electron_barrier_eV, hole_barrier_eV and interface_dipole_eV that aren't known to be sound are left out."}, "run_times": ["structure search with the learned potential PET-MAD and D3 (110 atoms): 313 s on 16 vCPUs (AMD EPYC).", "r²SCAN+rVV10 potentials and edges of a bulk crystal in our DFT code (5 atoms): 5 s on 16 vCPUs (AMD EPYC).", "HSE06 band edges of a bulk crystal in our DFT code (5 atoms): 6 s on 16 vCPUs (AMD EPYC).", "r²SCAN+rVV10 relaxation of a slab in our DFT code, 5 runs (50 to 110 atoms): 53 to 3,836 s each on 16 vCPUs (AMD EPYC).", "r²SCAN+rVV10 single point of a slab in our DFT code (110 atoms): 357 s on 60 vCPUs (AMD EPYC).", "r²SCAN+rVV10 single point of a slab in our DFT code, 2 runs (50 to 60 atoms): 85 to 166 s each on 16 vCPUs (AMD EPYC).", "HSE06 band edges of Bi₂O₂Se, at listed points and over the zone, in our DFT code (5 atoms): 14 s on 16 vCPUs (AMD EPYC).", "HSE06 band edges of Bi₂O₂Se over the zone, without and with spin–orbit coupling, each started from r²SCAN, in our DFT code (5 atoms): 34 s on 16 vCPUs (Intel Xeon)."]}